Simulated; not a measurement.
{"formula": "La10Re2Br15", "space_group": "P-1", "property": "Bader charges", "method": {"name": "r²SCAN+rVV10, with Bader's analysis of the density", "program": "our DFT code", "known_error": "In our tests on over 100 crystals, our DFT code's and VASP's mean charges of an element differed by 0.01 e in the median, and by about 0.3 e at most, in perchlorates, where our DFT code's match a calculation with all the electrons."}, "notes": ["Sites are numbered by element in the order of the structure's list, and are given only where an element's atoms differ by 0.05 e or more.", "A Bader charge is not an oxidation state: in a salt it's usually smaller, and in an alloy it also counts how the atoms share the space.", "Our own script averages the atoms' charges, and gives any maximum of the density on a bond between two like atoms of a non-metal or metalloid to those atoms.", "The values leave out spin–orbit coupling.", "The remaining notes are on the crystal's structure and ground state.", "The ground state's two gaps alone don't show whether spin–orbit coupling has inverted the bands.", "r²SCAN+rVV10 can choose the wrong magnetic order, or give one to a crystal that really has none."], "caution": "The crystal's structure or ground state is in some doubt; see the notes after the results.", "structure": {"cell": {"a": 9.722, "b": 10.612, "c": 11.126, "alpha": 90.13, "beta": 66.32, "gamma": 68.01}, "sites": [["La", "2i", 0.1872, 0.4256, 0.2798], ["La", "2i", 0.2384, 0.0958, 0.0552], ["La", "2i", 0.3259, 0.7404, 0.8111], ["La", "2i", 0.4092, 0.0488, 0.3336], ["La", "2i", 0.4748, 0.7045, 0.0948], ["Re", "2i", 0.4705, 0.1819, 0.1093], ["Br", "1a", 0, 0, 0], ["Br", "2i", 0.0748, 0.6369, 0.7685], ["Br", "2i", 0.117, 0.3003, 0.5278], ["Br", "2i", 0.1675, 0.9501, 0.2979], ["Br", "2i", 0.2364, 0.5924, 0.0514], ["Br", "2i", 0.2973, 0.2333, 0.8089], ["Br", "2i", 0.3567, 0.8896, 0.5819], ["Br", "2i", 0.4013, 0.5409, 0.3437]], "relaxed_in": "r²SCAN+rVV10", "starting_structure": "a guess, made by putting other elements into another crystal's structure, and relaxing or resizing it with learned potentials"}, "values": {"mean_charges_e": {"La": 1.55, "Re": -2.18, "Br": -0.74}, "charges_of_unlike_sites_e": {"La1": 1.65, "La2": 1.56, "La3": 1.61, "La4": 1.56, "La5": 1.36, "Br1": -0.79, "Br2": -0.76, "Br3": -0.73, "Br4": -0.73, "Br5": -0.75, "Br6": -0.73, "Br7": -0.73, "Br8": -0.74}, "mean_basin_volumes_Å3": {"La": 24.1, "Re": 35.9, "Br": 41.6}}, "ground_state": {"method": "r²SCAN+rVV10", "program": "our DFT code", "energy_above_hull_meV_per_atom": 25, "magnetic_order": "ferromagnetic", "kind_of_order_is_decided_in_this_method": false}, "notes_on_the_results": {"notes": ["The basins leave out 2% of the cell, where the density is under 0.001 electrons per bohr³.", "The remaining notes are on the crystal's structure and ground state.", "In r²SCAN+rVV10, a gap as narrow as this crystal's is often half the real one, or less."]}, "run_times": {"this_property": ["Our DFT code, r²SCAN+rVV10 single point with Bader charges (27 atoms, 48 k-points, spin-polarised): 5.0 min on 16 vCPUs (Intel Xeon)."]}}